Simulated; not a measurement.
{"formula": "FrSrSb", "space_group": "P4/nmm", "property": "orbital make-up of the electronic states", "method": {"name": "r²SCAN+rVV10, with Löwdin's projections of the states", "program": "our DFT code", "known_error": "In our tests on 61 crystals, our DFT code and VASP agreed within 0.05 eV on a centre and 1 point on a share nine times in ten, but another choice of orbitals often changes a share by 10 to 60% of itself, and typically moves a centre by 0.1 eV, or by 0.3 for an early metal's d and 0.7 for a metal's p."}, "notes": ["Our DFT code projects the states on free atoms' orbitals, made orthogonal by Löwdin's method, and our own script averages over energy, so counts and shares are approximate.", "A shell's centre is the mean energy of the middle 80% of its filled states, over all its element's atoms, and its marks are the means around their 10% and 90% points. Its count includes its share of the bonds, so a formally empty shell has one too.", "Energies are from the valence-band top, and states are counted down to −17 eV. A shell may have gaps between its marks, so its centre is a mean and needn't be a level. Weight in a distant band can pull a mark far out, and the centre too.", "The shares of the highest filled and the lowest empty state are means over any states that are degenerate with them. Those within 0.3 eV can differ, since a flatter band nearby can outweigh that state.", "The empty d shell of Sr is projected on for the shares, and not for the counts.", "The d shell of Sr is wide enough to take in part of the neighbours' states, so its weight in the filled states can be too high.", "These states are calculated without spin–orbit coupling, which would split Sb 5p.", "The remaining notes are on the crystal's structure and ground state.", "Nearly all the compounds of Fr from which the hull is built are copies of like elements' compounds, so a missing competing phase is likelier than usual.", "The gap in r²SCAN+rVV10 is typically 20 to 30% too narrow, by our tests."], "caution": "Some of these results are doubtful; see the notes after them.", "values": {"filled_shells": {"Sb 5s": {"electrons_per_atom": 1.8, "centre_eV": -7.32, "lower_mark_eV": -8.1, "upper_mark_eV": -7.2}, "Sb 5p": {"electrons_per_atom": 4.9, "centre_eV": -0.49, "lower_mark_eV": -1.2, "upper_mark_eV": -0.2}}, "shares_within_0.3_eV_of_the_valence_band_top_percent": {"Sb 5p": 80, "Sr 4d": 14, "the rest": 6}, "shares_within_0.3_eV_of_the_conduction_band_bottom_percent": {"Sb 5s": 25, "Sb 5p": 4, "Sr 4d": 3, "the rest": 68}, "shares_of_the_highest_filled_state_percent": {"Sb 5p": 93, "the rest": 7}, "shares_of_the_lowest_empty_state_percent": {"Sb 5s": 27, "Sb 5p": 1, "the rest": 72}}, "structure": {"origin_choice": 2, "cell": {"a": 5.688, "c": 8.901}, "sites": [["Fr", "2c", 0.25, 0.25, 0.3705], ["Sr", "2a", 0.75, 0.25, 0], ["Sb", "2c", 0.25, 0.25, 0.8077]], "relaxed_in": "r²SCAN+rVV10", "starting_structure": "a guess, made by putting other elements into another crystal's structure, with its cell estimated from like compounds, by learned potentials and a fit to DFT's volumes"}, "ground_state": {"method": "r²SCAN+rVV10", "program": "our DFT code", "energy_above_hull_meV_per_atom": 0, "magnetic_order": "none"}, "notes_on_the_results": {"notes": ["The rest of the states lies in shells that aren't named, such as most elements' outer s, or in no orbital, as between the atoms. At the conduction-band bottom it is so large that the named shells are a poor description. Most metals' empty p shells aren't projected on, so their neighbours' counts and shares take in part of that weight."]}, "run_times": {"this_property": ["Our DFT code, r²SCAN+rVV10 single point with density of states, 2 runs (6 atoms, 75 k-points, 700-point k-mesh for the density of states): 18 to 22 s each on 16 vCPUs (Intel Xeon).", "Of these, the runs added for the analysis of the shells (methods run: r²SCAN+rVV10) used 5.9 vCPU-minutes.", "Of these, the runs added for the analysis of the band edges (methods run: r²SCAN+rVV10) used 4.8 vCPU-minutes.", "A calculation may also rest on runs that weren't added for it."]}}